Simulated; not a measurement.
{"formula": "Mg2Ag7", "space_group": "Cmcm", "property": "plasma frequency and Fermi velocity", "method": {"name": "r²SCAN", "program": "The DFT code and BoltzTraP2 26.3.1", "known_error": "In our tests on 28 metals, its plasma frequencies missed the measured ones by 13% in the median and were mostly too high, most of all in the magnets Fe and FeSn, at 1.7 and 2.6 times the measured."}, "notes": ["BoltzTraP2 interpolated the bands from 5984 irreducible k-points. The sums over the Fermi surface are at 300 K, without spin–orbit coupling. The plasma frequency is Drude's, unscreened. All electrons are taken to have one mean free path λ, which isn't calculated. Correlations that make electrons heavier are left out."], "structure": {"cell": {"a": 8.785, "b": 5.024, "c": 14.262}, "sites": [["Mg", "8f", 0, 0.1862, 0.088], ["Ag", "4c", 0, 0.5196, 0.25], ["Ag", "8g", 0.1684, 0.0139, 0.25], ["Ag", "16h", 0.1653, 0.3181, 0.5819]], "relaxed_in": "r²SCAN", "starting_structure": "a guess, made by putting other elements into another crystal's structure, and relaxing or resizing it with learned potentials"}, "values": {"plasma_frequency_eV": 7.35, "rms_fermi_velocity_1e5_m_per_s": 11.6, "resistivity_times_mean_free_path_1e-16_ohm_m2": 11.2, "lowest_plasma_frequency_eV": 7.16, "highest_plasma_frequency_eV": 7.54, "resistivity_times_mean_free_path_along_best_axis_1e-16_ohm_m2": 10.8, "resistivity_times_mean_free_path_along_worst_axis_1e-16_ohm_m2": 11.6}, "ground_state": {"method": "r²SCAN", "program": "dft", "energy_above_hull_meV_per_atom": 14, "magnetic_order": "none"}, "notes_on_the_results": {"notes": ["The plasma frequency is 7.54 eV along c, 7.34 along a and 7.16 along b, with a root mean square of 7.35. On their own k-mesh, these sums have 0.27 states per eV and atom at the Fermi level.", "The resistivity times λ is 10.8 × 10⁻¹⁶ Ω m² along c, 11.2 along a and 11.6 along b, with a harmonic mean of 11.2."]}, "run_times": {"this_property": ["r²SCAN single point with band energies, 27 runs (18 atoms, 192 k-points): from 29 s (bands at 59 k-points) to 2.4 min (bands at 437 k-points) on 16 vCPUs, summing to 31 min.", "BoltzTraP2, band interpolation and Boltzmann transport, 5 runs (18 atoms, 10 bands): from 16 s (138 irreducible k-points) to 52 s (2,188 irreducible k-points) on 4 vCPUs (AMD EPYC), summing to 2.3 min.", "BoltzTraP2, band interpolation and Boltzmann transport (18 atoms, 10 bands, 5,984 irreducible k-points): 2.0 min on 32 vCPUs (AMD EPYC).", "Together these used 9.4 vCPU-hours."]}}